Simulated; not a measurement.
{"series": "Selective deposition: Hf(NMe₂)₄ [tetrakis(dimethylamido)hafnium] on a layer of BuPO₃H₂ [butylphosphonic acid] on each surface", "what_changes": "the surface", "about": "These values are gathered from the members' own records, and the series may have further members that aren't given here. A pair of members is compared in the methods that have both. The methods disagree on it if two put it in opposite orders, each by more than any stated margin, and it's otherwise too close to tell if one is within that margin. Signs are counted likewise. A percentage is null where the mean size is within the margin. Agreement between methods doesn't show that they're right.", "quantities": [{"quantity": "the whole precursor's adsorption energy on the full layer, in eV", "methods_and_checks": ["Plane-wave PAW DFT on slabs in the DFT code. Learned potentials proposed the structures, r²SCAN+rVV10 converged them, and any other method is a single point on those. Energies have no zero-point terms. Each member has the fastest of its searched reactions, by transition-state theory at 250 °C and 10 Pa, so the sort can change along the series. A product can fall back until its by-product leaves, or until a further step uses it up, which is assumed to take a second. An H atom that splits off an arriving molecule on a metal is assumed not to return. The layer is one packing in a small periodic cell, on an ideal slab, and a missing molecule repeats in every cell. A real layer has a range of gaps, and boundaries and dirt, and can spread aside to make room. A co-reactant can also change it, as by hydrolysing a silane's remaining ligands. So these numbers don't say whether a real film grows. No barrier in a layer has been checked against a measurement. Forty cases on layers were searched again, from another seed and with twice the effort. In r²SCAN+rVV10, 76 bound states moved by 0.06 eV on average (5% of the binding), and three were lower by 0.2 to 0.9 eV. 126 reactions' tops moved by 0.15 eV (13% of their mean distance from the gas's level): 12 were lower by 0.2 to 1.3 eV, and 14 higher by 0.2 to 1.0. So the fastest rate at 250 °C moved over a hundredfold on 17 of 75 faces. Both searches share their potentials and their rules for sites, and can miss the same path. These are calculated steps on ideal slabs, and no forecast of whether or where a film grows, even where the methods agree. A rule that we built on such steps called 22 of 50 published cases of selective deposition rightly (44%), where always saying “no selectivity” gets 25."], "members": [{"member": "amorphous Al₂O₃ with 7.2 OH per nm²", "r²SCAN+rVV10": -0.67, "rev-vdW-DF2": -0.59, "optB88-vdW": -0.94, "HSE06-D3(BJ)": -0.66}, {"member": "amorphous HfO₂ with 6.7 OH per nm²", "r²SCAN+rVV10": -0.78, "rev-vdW-DF2": -0.69, "optB88-vdW": -1.05, "HSE06-D3(BJ)": -0.8, "ωB97M-V": -0.87}, {"member": "amorphous MoO₃ with 4.1 OH per nm² (a model of molybdenum's native oxide)", "r²SCAN+rVV10": -1.4, "optB88-vdW": -1.52, "HSE06-D3(BJ)": -1.19}, {"member": "amorphous SiO₂ with 4.1 OH per nm²", "r²SCAN+rVV10": -0.79, "rev-vdW-DF2": -0.71, "optB88-vdW": -1.11, "HSE06-D3(BJ)": -0.83, "ωB97M-V": -0.9}, {"member": "amorphous Ta₂O₅ with 4.7 OH per nm²", "r²SCAN+rVV10": -0.72, "rev-vdW-DF2": -0.63, "optB88-vdW": -0.98, "HSE06-D3(BJ)": -0.72, "ωB97M-V": -0.83}, {"member": "amorphous WO₃ with 4.1 OH per nm² (a model of tungsten's native oxide)", "r²SCAN+rVV10": -1.5, "rev-vdW-DF2": -1.3, "optB88-vdW": -1.73, "HSE06-D3(BJ)": -1.15}, {"member": "bare C54-TiSi₂(001)", "r²SCAN+rVV10": -0.85, "rev-vdW-DF2": -0.73, "optB88-vdW": -1.14}, {"member": "bare Cu(111)", "r²SCAN+rVV10": -0.54, "rev-vdW-DF2": -0.48, "optB88-vdW": -0.75}, {"member": "bare Pt(111)", "r²SCAN+rVV10": -1.19, "optB88-vdW": -1.38}, {"member": "bare TiN(100)", "r²SCAN+rVV10": -0.56, "rev-vdW-DF2": -0.48, "optB88-vdW": -0.74}, {"member": "hydroxylated monoclinic ZrO₂(-111), with 4.5 bridging OH per nm²", "r²SCAN+rVV10": -0.77, "rev-vdW-DF2": -0.63, "optB88-vdW": -1.0, "HSE06-D3(BJ)": -0.74}, {"member": "methylated amorphous SiO₂ (a model of SiOCH), with 2.8 Si–CH₃ and 1.4 OH per nm²", "r²SCAN+rVV10": -0.78, "rev-vdW-DF2": -0.69, "optB88-vdW": -1.06, "HSE06-D3(BJ)": -0.88, "ωB97M-V": -0.88}, {"member": "wurtzite CoO(0001) with 5.7 bridging OH per nm² (a model of cobalt's native oxide)", "note": "On the cobalt oxide, rev-vdW-DF2 and optB88-vdW nearly close the slab's gap (to 0.1 and 0.2 eV, against 0.9 in r²SCAN+rVV10 and 2.6 in HSE06-D3(BJ)), so their values there deserve less trust. For two layers' loss by heat they put the products 0.4 to 1.1 eV (18 to 36%) below r²SCAN+rVV10's, where HSE06-D3(BJ) put them 0.3 eV above.", "r²SCAN+rVV10": -0.98, "rev-vdW-DF2": -0.86, "optB88-vdW": -1.34, "HSE06-D3(BJ)": -1.01}]}, {"quantity": "the energy of the fastest reaction's top on the full layer, from the reactants, in eV"}, {"quantity": "the whole precursor's adsorption energy on the layer with one molecule missing, in eV", "methods_and_checks": ["Plane-wave PAW DFT on slabs in the DFT code. Learned potentials proposed the structures, r²SCAN+rVV10 converged them, and any other method is a single point on those. Energies have no zero-point terms. Each member has the fastest of its searched reactions, by transition-state theory at 250 °C and 10 Pa, so the sort can change along the series. A product can fall back until its by-product leaves, or until a further step uses it up, which is assumed to take a second. An H atom that splits off an arriving molecule on a metal is assumed not to return. The layer is one packing in a small periodic cell, on an ideal slab, and a missing molecule repeats in every cell. A real layer has a range of gaps, and boundaries and dirt, and can spread aside to make room. A co-reactant can also change it, as by hydrolysing a silane's remaining ligands. So these numbers don't say whether a real film grows. No barrier in a layer has been checked against a measurement. Forty cases on layers were searched again, from another seed and with twice the effort. In r²SCAN+rVV10, 76 bound states moved by 0.06 eV on average (5% of the binding), and three were lower by 0.2 to 0.9 eV. 126 reactions' tops moved by 0.15 eV (13% of their mean distance from the gas's level): 12 were lower by 0.2 to 1.3 eV, and 14 higher by 0.2 to 1.0. So the fastest rate at 250 °C moved over a hundredfold on 17 of 75 faces. Both searches share their potentials and their rules for sites, and can miss the same path. These are calculated steps on ideal slabs, and no forecast of whether or where a film grows, even where the methods agree. A rule that we built on such steps called 22 of 50 published cases of selective deposition rightly (44%), where always saying “no selectivity” gets 25."], "members": [{"member": "amorphous Al₂O₃ with 7.2 OH per nm²", "r²SCAN+rVV10": -0.91, "rev-vdW-DF2": -0.79, "optB88-vdW": -1.23, "HSE06-D3(BJ)": -0.88, "ωB97M-V": -1.06}, {"member": "amorphous HfO₂ with 6.7 OH per nm²", "rev-vdW-DF2": -0.86, "optB88-vdW": -1.27, "HSE06-D3(BJ)": -1.09, "ωB97M-V": -1.07}, {"member": "amorphous MoO₃ with 4.1 OH per nm² (a model of molybdenum's native oxide)", "r²SCAN+rVV10": -1.95, "rev-vdW-DF2": -1.58, "optB88-vdW": -2.08, "HSE06-D3(BJ)": -1.6}, {"member": "amorphous SiO₂ with 4.1 OH per nm²", "r²SCAN+rVV10": -1.38, "rev-vdW-DF2": -1.25, "optB88-vdW": -1.76, "HSE06-D3(BJ)": -1.38, "ωB97M-V": -1.54}, {"member": "amorphous Ta₂O₅ with 4.7 OH per nm²", "r²SCAN+rVV10": -0.9, "rev-vdW-DF2": -0.72, "optB88-vdW": -1.2, "HSE06-D3(BJ)": -0.88}, {"member": "amorphous WO₃ with 4.1 OH per nm² (a model of tungsten's native oxide)", "r²SCAN+rVV10": -1.66, "rev-vdW-DF2": -1.33, "optB88-vdW": -1.76, "HSE06-D3(BJ)": -1.47}, {"member": "bare C54-TiSi₂(001)", "r²SCAN+rVV10": -0.91, "rev-vdW-DF2": -0.82, "optB88-vdW": -1.26}, {"member": "bare Cu(111)", "r²SCAN+rVV10": -0.55, "rev-vdW-DF2": -0.46, "optB88-vdW": -0.74}, {"member": "bare Pt(111)", "r²SCAN+rVV10": -1.35, "rev-vdW-DF2": -1.19, "optB88-vdW": -1.52}, {"member": "bare TiN(100)", "r²SCAN+rVV10": -0.59, "rev-vdW-DF2": -0.51, "optB88-vdW": -0.81}, {"member": "hydroxylated monoclinic ZrO₂(-111), with 4.5 bridging OH per nm²", "r²SCAN+rVV10": -0.83, "rev-vdW-DF2": -0.79, "optB88-vdW": -1.15, "HSE06-D3(BJ)": -0.9, "ωB97M-V": -0.92}, {"member": "wurtzite CoO(0001) with 5.7 bridging OH per nm² (a model of cobalt's native oxide)", "note": "On the cobalt oxide, rev-vdW-DF2 and optB88-vdW nearly close the slab's gap (to 0.1 and 0.2 eV, against 0.9 in r²SCAN+rVV10 and 2.6 in HSE06-D3(BJ)), so their values there deserve less trust. For two layers' loss by heat they put the products 0.4 to 1.1 eV (18 to 36%) below r²SCAN+rVV10's, where HSE06-D3(BJ) put them 0.3 eV above.", "r²SCAN+rVV10": -1.15, "rev-vdW-DF2": -1.08, "optB88-vdW": -1.6, "HSE06-D3(BJ)": -1.12}]}, {"quantity": "the energy of the fastest reaction's top on the layer with one molecule missing, from the reactants, in eV"}]}